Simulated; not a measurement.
{"property": "how strain changes a point defect's energies", "host": "bixbyite Sc2O3", "formula": "Sc2O3", "defect": "N on a site of O paired with a vacancy of O", "symbol": "N_O–v_O", "method": "Plane-wave PAW DFT, in a supercell of 160 sites with one k-point away from Γ, Gaussian smearing of 0.01 eV and no symmetry, at 0 K and without vibrations, dispersion or spin–orbit coupling. Each charge starts from its own lowest site, structure and spin, which a search of many sites, rebonded shapes and random moves had found in r²SCAN and HSE06, without strain and with an older build. HSE06 relaxed the atoms to 0.005 eV/Å without strain, and to 0.01 at each strain of the series. DD-r²SCAN and r²SCAN each moved the atoms again, without strain. Each method has its own lattice and elastic constants, and its cutoff's middle is 510 eV in HSE06, 570 eV in DD-r²SCAN and 570 eV in r²SCAN. DD-r²SCAN is a dielectric-dependent global hybrid on r²SCAN, whose 23.5% of exact exchange is the inverse of r²SCAN's optical permittivity. Each relaxed cell was searched for lower electronic states, with an open shell's net spin held. A strained one starts from the unstrained structure and magnetic order, so another form may come lower under strain. Dipoles come from the stress less the perfect supercell's, averaged over the defect's own symmetry. Charged formation energies have Kumagai and Oba's correction, with r²SCAN's static permittivity and its slope in the strain. Their dipoles take the band edge's own slope, in place of the program's estimated offset.", "known_error": "Against measurements, and as a share of their mean size, HSE06 missed the volumes of 12 dopants in Si, Ge, GaAs and diamond by 20% on average, the pressure shifts of 16 levels in Si, Ge, GaAs and InP by 19%, and the traceless dipoles of 6 defects in Si and diamond by 26%, with every clear sign right. Most of those levels' shifts are largely the band's own. No other host was checked, and so no oxide or nitride.", "definitions": "Strain and stress are positive in tension. The conventional cell's a lies along x and its b in the plane of x and y, and tensors are listed as xx, yy, zz, yz, xz and xy. The elastic dipole is minus the formation energy's slope in the strain, with the atoms' chemical potentials fixed. The relaxation volume is that energy's slope in the pressure, where 1 Å³ is 6.24 meV/GPa. It's the crystal's change of volume at a fixed number of sites. An atom's listed neighbours are only its nearest, and may leave out bonds that are over about a tenth longer. So these volumes and the series leave out the new site that a vacancy's atom may take elsewhere, which its formation volume and enthalpy would include. A charged defect's values depend on where its electrons go, and have the Fermi level tied to the valence band's top unless they name the conduction band. Where a strain splits either edge, dipoles and slopes take its mean, while the series takes the highest valence state and the lowest conduction one. Under biaxial strain the crystal is a film on the named plane with a free face, and under uniaxial stress a bar along the named direction with free sides, both by linear elasticity. Slopes are for the printed orientation under each equivalent plane or direction. The series takes at each sign the one that lowers the energy most, as if the defect could turn. Each charge is oriented and turned by itself, so the difference of two charges' printed slopes needn't be a level's. The values hold only for the printed form and its copies under the host's symmetry. Any form on an unlike site or along an unlike bond wasn't strained, though it can lie close in energy and have slopes of the other sign.", "notes": ["By the search it can also take the charge +2, +4 and +6, at which it wasn't strained.", "All the methods share a supercell and k-point that needn't have the host's symmetry. Where an unpaired electron has nearly equal orbitals to choose from, that can pick one or turn the dipole."], "host_crystal": {"space_group": "Ia-3", "a_b_c_Å": {"HSE06": [9.825, 9.825, 9.825], "DD-r²SCAN": [9.799, 9.799, 9.799], "r²SCAN": [9.834, 9.834, 9.834]}, "volume_per_atom_Å3": {"HSE06": 11.85, "DD-r²SCAN": 11.76, "r²SCAN": 11.89}, "bulk_modulus_GPa": {"HSE06": 182, "DD-r²SCAN": 192, "r²SCAN": 182}, "elastic_constants_in_HSE06_GPa": {"C11": 292, "C12": 128, "C44": 95}, "band_gap_eV": {"HSE06": 5.71, "DD-r²SCAN": 6.73, "r²SCAN": 4.44}, "gap_under_pressure_meV_per_GPa": {"HSE06": 8.1, "DD-r²SCAN": 8.1, "r²SCAN": 8.3}, "dipole_to_add_per_unit_charge_for_the_conduction_band_in_HSE06_eV": [1.5, 1.5, 1.5, 0.0, 0.0, 0.0]}, "states": [{"charge": 1, "net_spin_μB": 0, "structure_in_HSE06": {"point_group_within_0.1_Å": "1", "in_words": "One N has 3 Sc at 1.99 to 2.11 Å and 1 Sc at 2.28 Å, and lies 0.22 Å from a site of O, which in the perfect crystal has 4 neighbours at a mean 2.12 Å. A site of O, which in the perfect crystal has 4 neighbours at a mean 2.12 Å, is empty, with 4 Sc at 2.30 to 2.38 Å from its middle.", "nearest_atoms_Å": ["N 0.98 0.87 0.00", "Sc 0.19 0.17 -1.68", "Sc 2.47 0.05 1.25", "Sc 0.39 2.47 1.26", "Sc 2.50 2.14 -1.14", "Sc -2.52 0.16 1.42", "Sc -2.51 -2.16 -1.25", "Sc -0.17 -2.58 1.45"]}, "Bader_charges_and_volumes_in_HSE06": "N -1.85 e and 19.4 Å³; the perfect host's O -1.43 e and 14.1 Å³; the perfect host's Sc +2.14 e and 8.4 Å³", "elastic_dipole_eV": {"HSE06": [3.4, 3.6, 5.9, 0.7, 1.2, -3.1], "DD-r²SCAN": [3.4, 3.5, 6.2, 1.0, 1.4, -3.3], "r²SCAN": [3.4, 3.6, 5.9, 0.8, 1.4, -3.1]}, "relaxation_volume_Å3": {"HSE06": 3.8, "DD-r²SCAN": 3.6, "r²SCAN": 3.8}, "relaxation_volume_with_the_Fermi_level_at_the_conduction_band_Å3": {"HSE06": 5.1, "DD-r²SCAN": 5.0, "r²SCAN": 5.1}, "slopes_of_the_formation_energy": {"meV_per_%_of_biaxial_strain": {"(0 0 1)": {"HSE06": -18, "DD-r²SCAN": -13, "r²SCAN": -17}, "(0 1 0)": {"HSE06": -62, "DD-r²SCAN": -65, "r²SCAN": -62}, "(1 0 0)": {"HSE06": -65, "DD-r²SCAN": -67, "r²SCAN": -64}}, "meV_per_%_of_strain_under_uniaxial_stress": {"[1 1 0]": {"HSE06": 31, "DD-r²SCAN": 36, "r²SCAN": 33}, "[1 -1 0]": {"HSE06": -45, "DD-r²SCAN": -46, "r²SCAN": -45}, "[1 0 -1]": {"HSE06": -9, "DD-r²SCAN": -7, "r²SCAN": -6}, "[1 0 1]": {"HSE06": -39, "DD-r²SCAN": -43, "r²SCAN": -41}, "[0 1 -1]": {"HSE06": -16, "DD-r²SCAN": -14, "r²SCAN": -14}, "[0 1 1]": {"HSE06": -33, "DD-r²SCAN": -38, "r²SCAN": -34}}}}, {"charge": 0, "net_spin_μB": 1, "structure_in_HSE06": {"point_group_within_0.04_Å": "1", "in_words": "One N has 4 Sc at 2.04 to 2.10 Å, and lies on a site of O, which in the perfect crystal has 4 neighbours at a mean 2.12 Å. A site of O, which in the perfect crystal has 4 neighbours at a mean 2.12 Å, is empty, with 4 Sc at 2.17 to 2.27 Å from its middle. The largest moments, in μB, are 0.21 on Sc, 0.20 on Sc, 0.19 on Sc and 0.14 on Sc.", "nearest_atoms_Å": ["N 0.05 0.23 -1.27", "Sc 1.40 1.01 0.04", "Sc -1.43 1.26 -2.30", "Sc -1.15 -1.19 -0.33", "Sc 1.31 -1.11 -2.30", "Sc 1.43 -1.21 2.63", "Sc -0.80 1.40 2.64"]}, "Bader_charges_and_volumes_in_HSE06": "N -1.86 e and 17.1 Å³", "elastic_dipole_eV": {"HSE06": [3.0, 3.5, 2.8, -0.7, 0.1, -1.3], "DD-r²SCAN": [3.3, 3.6, 2.9, -0.9, 0.0, -1.3], "r²SCAN": [3.1, 3.5, 2.8, -0.8, -0.1, -1.3]}, "relaxation_volume_Å3": {"HSE06": 2.7, "DD-r²SCAN": 2.7, "r²SCAN": 2.8}, "slopes_of_the_formation_energy": {"meV_per_%_of_biaxial_strain": {"(0 0 1)": {"HSE06": -41, "DD-r²SCAN": -43, "r²SCAN": -41}, "(0 1 0)": {"HSE06": -28, "DD-r²SCAN": -29, "r²SCAN": -27}, "(1 0 0)": {"HSE06": -36, "DD-r²SCAN": -36, "r²SCAN": -36}}, "meV_per_%_of_strain_under_uniaxial_stress": {"[1 1 0]": {"HSE06": 0, "DD-r²SCAN": 0, "r²SCAN": 0}, "[1 -1 0]": {"HSE06": -31, "DD-r²SCAN": -33, "r²SCAN": -32}, "[1 0 -1]": {"HSE06": -10, "DD-r²SCAN": -12, "r²SCAN": -11}, "[1 0 1]": {"HSE06": -11, "DD-r²SCAN": -11, "r²SCAN": -9}, "[0 1 -1]": {"HSE06": -23, "DD-r²SCAN": -25, "r²SCAN": -24}, "[0 1 1]": {"HSE06": -5, "DD-r²SCAN": -3, "r²SCAN": -4}}}}, {"charge": -1, "net_spin_μB": 0, "structure_in_HSE06": {"point_group_within_0.1_Å": "1", "in_words": "One N has 4 Sc at 2.05 to 2.09 Å, and lies on a site of O, which in the perfect crystal has 4 neighbours at a mean 2.12 Å. A site of O, which in the perfect crystal has 4 neighbours at a mean 2.12 Å, is empty, with 4 Sc at 2.07 to 2.19 Å from its middle.", "nearest_atoms_Å": ["N -0.23 -1.30 0.05", "Sc -0.97 0.10 1.35", "Sc -1.26 -2.27 -1.43", "Sc 1.14 -0.23 -1.10", "Sc 1.11 -2.27 1.30", "Sc 1.18 2.60 1.36", "Sc -1.32 2.61 -0.79"]}, "elastic_dipole_eV": {"HSE06": [4.3, 3.2, 3.7, 0.3, 0.7, 0.6], "DD-r²SCAN": [4.5, 3.3, 4.0, 0.3, 0.7, 0.6], "r²SCAN": [4.4, 3.1, 3.7, 0.3, 0.6, 0.6]}, "relaxation_volume_Å3": {"HSE06": 3.3, "DD-r²SCAN": 3.3, "r²SCAN": 3.3}, "relaxation_volume_with_the_Fermi_level_at_the_conduction_band_Å3": {"HSE06": 2.0, "DD-r²SCAN": 2.0, "r²SCAN": 2.0}, "slopes_of_the_formation_energy": {"meV_per_%_of_biaxial_strain": {"(0 0 1)": {"HSE06": -42, "DD-r²SCAN": -43, "r²SCAN": -42}, "(0 1 0)": {"HSE06": -52, "DD-r²SCAN": -55, "r²SCAN": -53}, "(1 0 0)": {"HSE06": -31, "DD-r²SCAN": -33, "r²SCAN": -29}}, "meV_per_%_of_strain_under_uniaxial_stress": {"[1 1 0]": {"HSE06": -23, "DD-r²SCAN": -24, "r²SCAN": -24}, "[1 -1 0]": {"HSE06": -9, "DD-r²SCAN": -9, "r²SCAN": -8}, "[1 0 -1]": {"HSE06": -12, "DD-r²SCAN": -13, "r²SCAN": -12}, "[1 0 1]": {"HSE06": -28, "DD-r²SCAN": -30, "r²SCAN": -28}, "[0 1 -1]": {"HSE06": -8, "DD-r²SCAN": -8, "r²SCAN": -8}, "[0 1 1]": {"HSE06": -16, "DD-r²SCAN": -17, "r²SCAN": -15}}}}], "levels": [{"transition": "(+1/0)", "notes": ["These charges' lowest forms are different centres, on unlike sites, along unlike axes or with their parts exchanged. So this level and its shifts hold only if the defect can move from one to the other."], "above_the_valence_band_eV": {"HSE06": 3.87, "DD-r²SCAN": 4.34, "r²SCAN": 3.09}, "growth_of_its_distance_from_the_valence_band_meV_per_GPa": {"HSE06": -7, "DD-r²SCAN": -6, "r²SCAN": -6}, "growth_of_its_distance_from_the_conduction_band_meV_per_GPa": {"HSE06": 15, "DD-r²SCAN": 14, "r²SCAN": 15}}, {"transition": "(0/-1)", "above_the_valence_band_eV": {"HSE06": 4.56, "DD-r²SCAN": 5.17, "r²SCAN": 3.8}, "growth_of_its_distance_from_the_valence_band_meV_per_GPa": {"HSE06": 3, "DD-r²SCAN": 3, "r²SCAN": 3}, "growth_of_its_distance_from_the_conduction_band_meV_per_GPa": {"HSE06": 5, "DD-r²SCAN": 5, "r²SCAN": 5}}], "agreement_of_the_methods": "Each of the defect's volumes and slopes has 3 methods. Of the 33 that aren't close to zero, they agree on every sign, and their range is a median 6% of the largest size. They agree on the order of the charges' volumes.", "series_in_HSE06": {"hydrostatic_pressure": {"volume_change_%": [-1.5, 0.0, 1.5], "pressure_GPa": [2.83, 0.0, -2.64], "band_gap_eV": [5.734, 5.712, 5.69], "charge_+1": {"change_in_formation_energy_meV": [61, 0, -67], "the_same_at_the_conduction_band_meV": [83, 0, -89], "mean_distance_from_N_to_its_3_nearest_Sc_Å": [2.062, 2.071, 2.078], "mean_distance_from_an_empty_site_of_O_to_its_neighbours_Å": [2.324, 2.342, 2.359]}, "charge_0": {"change_in_formation_energy_meV": [44, 0, -49], "mean_distance_from_N_to_its_4_nearest_Sc_Å": [2.067, 2.076, 2.085], "mean_distance_from_an_empty_site_of_O_to_its_neighbours_Å": [2.213, 2.231, 2.248]}, "charge_-1": {"change_in_formation_energy_meV": [53, 0, -58], "mean_distance_from_N_to_its_4_nearest_Sc_Å": [2.056, 2.064, 2.073], "mean_distance_from_an_empty_site_of_O_to_its_neighbours_Å": [2.124, 2.14, 2.157]}, "(+1/0)_between_different_centres_above_the_valence_band_eV": [3.852, 3.869, 3.887], "(0/-1)_above_the_valence_band_eV": [4.565, 4.556, 4.547]}, "biaxial_strain_on_(0 0 1)_unless_another_is_named": {"strain_%": [-2.0, -1.0, 0.0, 1.0, 2.0], "stress_GPa": [-6.55, -3.17, 0.0, 2.97, 5.76], "volume_change_per_unit_strain": 1.13, "band_gap_eV": [5.673, 5.697, 5.712, 5.649, 5.582], "rise_of_the_valence_top_beyond_its_mean_slope_meV": [67, 31, 0, 46, 92], "charge_+1": {"plane": ["(0 0 1)", "(0 0 1)", null, "(1 0 0)", "(1 0 0)"], "change_in_formation_energy_meV": [49, 36, 0, -26, -67], "the_same_at_the_conduction_band_meV": [10, 20, 0, -90, -197], "mean_distance_from_N_to_its_3_nearest_Sc_Å": [2.07, 2.07, 2.071, 2.081, 2.091], "mean_distance_from_an_empty_site_of_O_to_its_neighbours_Å": [2.315, 2.329, 2.342, 2.357, 2.372]}, "charge_0": {"plane": ["(0 1 0)", "(0 1 0)", null, "(0 0 1)", "(0 0 1)"], "change_in_formation_energy_meV": [31, 22, 0, -46, -104], "mean_distance_from_N_to_its_4_nearest_Sc_Å": [2.059, 2.067, 2.076, 2.084, 2.093], "mean_distance_from_an_empty_site_of_O_to_its_neighbours_Å": [2.204, 2.217, 2.231, 2.24, 2.249]}, "charge_-1": {"plane": ["(1 0 0)", "(1 0 0)", null, "(0 1 0)", "(0 1 0)"], "change_in_formation_energy_meV": [-25, -5, 0, -102, -211], "mean_distance_from_N_to_its_4_nearest_Sc_Å": [2.048, 2.056, 2.064, 2.072, 2.079], "mean_distance_from_an_empty_site_of_O_to_its_neighbours_Å": [2.114, 2.127, 2.14, 2.148, 2.157]}, "(+1/0)_between_different_centres_above_the_valence_band_eV": [3.851, 3.855, 3.869, 3.849, 3.832], "(0/-1)_above_the_valence_band_eV": [4.499, 4.529, 4.556, 4.501, 4.449]}, "uniaxial_stress_along_[1 1 0]_unless_another_is_named": {"strain_%": [-1.0, 0.0, 1.0], "stress_GPa": [-2.39, 0.0, 2.29], "volume_change_per_unit_strain": 0.43, "band_gap_eV": [5.704, 5.712, 5.688], "rise_of_the_valence_top_beyond_its_mean_slope_meV": [15, 0, 18], "charge_+1": {"direction": ["[1 1 0]", null, "[1 -1 0]"], "change_in_formation_energy_meV": [-22, 0, -30], "the_same_at_the_conduction_band_meV": [-31, 0, -54], "mean_distance_from_N_to_its_3_nearest_Sc_Å": [2.073, 2.071, 2.074], "mean_distance_from_an_empty_site_of_O_to_its_neighbours_Å": [2.334, 2.342, 2.344]}, "charge_0": {"direction": ["[1 1 0]", null, "[1 -1 0]"], "change_in_formation_energy_meV": [-3, 0, -33], "mean_distance_from_N_to_its_4_nearest_Sc_Å": [2.073, 2.076, 2.08], "mean_distance_from_an_empty_site_of_O_to_its_neighbours_Å": [2.227, 2.231, 2.234]}, "charge_-1": {"direction": ["[0 1 -1]", null, "[1 0 1]"], "change_in_formation_energy_meV": [-8, 0, -47], "mean_distance_from_N_to_its_4_nearest_Sc_Å": [2.063, 2.064, 2.069], "mean_distance_from_an_empty_site_of_O_to_its_neighbours_Å": [2.139, 2.14, 2.143]}, "(+1/0)_between_different_centres_above_the_valence_band_eV": [3.889, 3.869, 3.866], "(0/-1)_above_the_valence_band_eV": [4.551, 4.556, 4.542]}}, "run_times": ["HSE06 relaxation and search for lower states of the perfect supercell, in the DFT code (160 atoms): 33 s on one H200.", "HSE06 relaxation and search for lower states, in the DFT code, 3 runs (159 atoms): 36 to 49 s each on one H100.", "HSE06 relaxations and searches for lower states under strain of the perfect supercell, in the DFT code, 8 runs (160 atoms): 64 to 115 s each on one H200.", "HSE06 relaxations and searches for lower states under strain, in the DFT code, 3 runs (159 atoms): 188 to 281 s each on one H100.", "DD-r²SCAN relaxation and search for lower states of the perfect supercell, in the DFT code (160 atoms): 51 s on one H200.", "DD-r²SCAN relaxation and search for lower states, in the DFT code, 3 runs (159 atoms): 50 to 70 s each on one H100.", "r²SCAN relaxation and search for lower states of the perfect supercell, in the DFT code (160 atoms): 311 s on 8 vCPUs (AMD EPYC).", "r²SCAN relaxation and search for lower states, in the DFT code, 3 runs (159 atoms): 348 to 894 s each on 8 vCPUs (AMD EPYC 9755)."]}